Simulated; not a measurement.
{"material": "Cmcm Pd₃Te₂(010) on Pa-3 RuS₂(100)", "family": "metals on semiconductors and insulators", "design": {"substrate": "RuS2", "film": "Pd3Te2", "fit": 1}, "method": "One abrupt interface between two stoichiometric slabs in vacuum, at 0 K, with the film strained to the substrate. Indices are on the axes of each space group's standard setting. Each crystal was relaxed beforehand in r²SCAN+rVV10 in VASP. The learned potential PET-MAD ranked its faces and endings, and with D3 chose the arrangement, and but for magnetic metals and some other magnets set the film's thinning and inner displacements and each slab's far face, which DFT holds as they are. r²SCAN+rVV10 in our DFT code (PAW, 480 eV, dipole correction) relaxed up to 6 Å on each side of the interface, and the same atoms of each slab alone, for up to three pairs of endings. The values are those of the pair with the highest work of separation less the cost of its two cuts, which is the potential's less what the bare slabs gain in DFT. That pair's bare film is then compared, by its shape, with a table, made once beforehand, of the substrates that this library's calculations relaxed for the same cut of its face. Here the most like of them lies clearly above the lowest in a cell that tiles this one, of those with no more paired anions. So the film is also started from that lowest slab, strained to fit, and relaxed and run in the same way as the search's. It ends 0.22 J/m² lower, so the work of separation, the film's bare levels and the dipole are that film's. Band edges are those of the unstrained bulk crystals in HSE06, plus any spin–orbit shift, lined up by the atoms' potentials in each slab's middle, and followed to the interface along any field there. The spin–orbit shifts of RuS₂ are from r²SCAN in VASP.", "check_against_measurements": {"summary": "The barriers were compared with published measurements on 249 pairs, whatever face was measured and with a pair's two barriers related by its measured gap, and were 0.45 eV off for electrons and 0.53 for holes (root mean square), with the largest misses on wide gaps. Their differences between two substrates under one metal beat predicting none, though for electrons only narrowly without the gaps of over 5 eV, but those between two metals on one substrate didn't: they were 0.44 eV off against 0.38, though 70% of those measured at 0.2 eV or more had the right sign. The works were compared with those of 62 pairs, mostly from liquid drops on ceramics or glass and then raised by 28% (the median by which the solid metals' calculated surface energies exceed their liquids' measured surface tensions), and were 0.76 J/m² too high on average, most of all on nitrides, SiC and diamond, and their differences were worse than predicting none (1.04 against 0.54 J/m²). The dipole is unchecked. Where two metals' barriers were calculated to differ by 0.65 eV or more, the measured difference was typically a third of that, so a ranking of metals is the calculation's, and may not hold in real contacts. The 25 electron barriers that were calculated at 0.6 eV or less, with 1.5 eV or more for holes, were 0.5 eV too low on average. About a fifth of the library was added after this comparison: most of its magnets, ordered alloys and semimetals, every crystal of over 24 atoms, and those with Pr, Nd or a noble gas. Eleven electron barriers with those metals, seven of them Cr's, were then 0.77 eV off, or 0.43 without Cr on BN, which was 2.2 eV too low. Three more were stopped unfinished.", "properties": {"electron barrier": {"bar": "missed, with an error in a change of substrate of 0.63 eV, against a bar of 0.40 and 1.31 for predicting no change", "least_change_taken_as_resolved": "0.65 eV"}, "hole barrier": {"bar": "missed, with an error in a change of substrate of 0.80 eV, against a bar of 0.40 and 1.71 for predicting no change", "least_change_taken_as_resolved": "0.8 eV"}}, "failed": {"a barrier's change between two metals on one substrate": "an error of 0.44 eV, against a bar of 0.40 and 0.38 for predicting no change", "work of separation": "an error in a change of 1.04 J/m², against a bar of 0.45 and 0.54 for predicting no change"}}, "known_limit": "Against measurements of liquid metals on crystals with a gap, this method's works of separation did worse than predicting no change. They are those of ideal, clean faces, and can be many times the measured ones, above all on diamond, SiC and nitrides.", "warnings": ["Nothing tests how far the two crystals would react in time, or whether this interface could be grown. Other faces, endings or oxygen contents can give very different values."], "caution": "Some of these results are doubtful; see the notes after them.", "substrate": {"formula": "RuS2", "space_group": "Pa-3", "lattice_lengths_A": [5.618, 5.618, 5.618], "face": "(100)", "cells_in_the_ending": 1, "outer_planes_before_relaxing": "S₂, Ru₂ at 0.6 Å, S₂ at 1.3 Å, S₂ at 2.8 Å", "on_the_relaxed_bare_face": "each element's outermost atom lies at a depth of 0.0 Å for S and 0.7 Å for Ru", "hse06_gap_eV": 1.74, "r2scan_rvv10_gap_without_spin_orbit_coupling_eV": 0.89, "spin_orbit_coupling_included": true, "bare_ionisation_energy_eV": 6.11, "bare_electron_affinity_eV": 4.36}, "film": {"formula": "Pd3Te2", "space_group": "Cmcm", "lattice_lengths_A": [3.875, 12.691, 7.969], "face": "(010)", "cells_in_the_ending": 1, "outer_planes_before_relaxing": "Pd, Te₂ at 0.4 Å, Pd at 0.8 Å, Pd₂ at 2.5 Å", "on_the_relaxed_bare_face": "each element's outermost atom lies at a depth of 0.0 Å for Te and 0.8 Å for Pd", "note": "The lattice lengths are the unstrained crystal's, and the bare levels the strained film's.", "bare_work_function_eV": 4.9}, "fit": "2 cells of Pd₃Te₂(010) on 2 of RuS₂(100), with [001] along [011], in 63.1 Å² and 136 atoms; the film is strained by +2.5% and −0.3% in the plane and −1.2% along its normal", "values": {"electron_barrier_eV": 0.35, "hole_barrier_eV": 1.39, "work_of_separation_J_per_m2": 1.51, "shortest_distance_across_A": 2.3, "interface_dipole_eV": 0.18}, "standard_errors": {}, "definitions": {"electron_barrier_eV": "The substrate's conduction edge less the Fermi level.", "hole_barrier_eV": "The Fermi level less the substrate's valence edge.", "work_of_separation_J_per_m2": "The energy to part the interface into two relaxed slabs, with the film still strained.", "shortest_distance_across_A": "The shortest distance between an atom of the substrate and one of the film.", "interface_dipole_eV": "How far joining raises the film's levels against the substrate's, from where a common vacuum level puts them."}, "search": ["the learned potential PET-MAD, with D3's dispersion, relaxed 30 placings of 3 pairs of endings, and has a work of separation of 1.62 J/m² for this one, against its own bare slabs", "RuS₂ ends, before relaxing and in one cell of its face, in S₂, Ru₂ at 0.6 Å, S₂ at 1.3 Å, S₂ at 2.8 Å", "Pd₃Te₂ ends, before relaxing and in one cell of its face, in Pd, Te₂ at 0.4 Å, Pd at 0.8 Å, Pd₂ at 2.5 Å"], "other_endings": ["with Pd₃Te₂ ending in Pd₂, Te₂ at 1.1 Å, Pd₂ at 2.2 Å, the search's own cells rank 0.28 J/m² behind in the same DFT, and that pair was taken no further", "with Pd₃Te₂ ending in Te, Pd₂ at 1.2 Å, Pd at 2.9 Å (the cut goes through a plane of Te₂, and leaves it partly filled, with Te), the search's own cells rank 0.77 J/m² behind in the same DFT, and that pair was taken no further"], "bonding": "shortest distance across 2.30 Å (Pd–S, the film's atom first); contacts within 1.17 times their covalent radii and 0.7 Å of both atoms' shortest: Pd–S 6.3 per nm² at 2.30–2.48 Å, Te–Ru 6.3 per nm² at 2.73–2.78 Å", "structure": {"cell_A": [[5.618, 5.618, 0.0], [-5.618, 5.618, 0.0], [0.0, 0.0, 48.0]], "symbols": "S S Ru Ru S S S S Ru Ru S S S S Ru Ru S S S S Ru Ru S S S S Ru Ru S S S S Ru Ru S S S S Ru Ru S S S S Ru Ru S S S S Ru Ru S S S S Ru Ru S S S S Ru Ru S S S S Ru Ru S S S S Ru Ru S S S S Ru Ru S S S S Ru Ru S S S S Ru Ru S S Pd Pd Te Te Pd Pd Pd Te Te Pd Pd Pd Te Te Pd Pd Pd Te Te Pd Pd Pd Te Te Pd Pd Pd Te Te Pd Pd Pd Te Te Pd Pd Pd Te Te Pd", "substrate_atoms": 96, "positions_from_the_learned_potential_A": [[-2.18, 8.99, 7.42], [-0.63, 6.18, 7.41], [-0.03, 2.7, 8.11], [-2.77, 5.5, 8.11], [-3.44, 7.72, 8.62], [0.63, 4.91, 8.62], [3.43, 4.97, 10.19], [-0.62, 7.77, 10.18], [5.61, 5.61, 10.83], [-2.79, 8.42, 10.83], [-3.45, 6.25, 11.47], [0.64, 3.44, 11.46], [3.44, 3.44, 13.01], [-0.63, 6.25, 13.01], [0.0, 2.81, 13.64], [-2.81, 5.62, 13.64], [2.18, 2.18, 14.27], [0.63, 4.99, 14.27], [3.44, 4.99, 15.82], [-0.63, 7.8, 15.82], [0.0, 0.0, 16.45], [2.81, 2.81, 16.45], [-3.44, 6.25, 17.08], [0.63, 3.44, 17.08], [3.44, 3.44, 18.63], [-0.63, 6.25, 18.63], [0.0, 2.81, 19.26], [-2.81, 5.62, 19.26], [2.18, 2.18, 19.88], [0.63, 4.99, 19.88], [3.44, 4.99, 21.44], [-0.63, 7.8, 21.44], [0.0, 0.0, 22.06], [2.81, 2.81, 22.06], [-3.44, 6.25, 22.69], [0.63, 3.44, 22.69], [3.43, 3.44, 24.24], [-0.63, 6.25, 24.24], [0.0, 2.81, 24.88], [-2.81, 5.62, 24.88], [2.17, 2.18, 25.51], [0.63, 4.98, 25.49], [3.47, 4.96, 27.07], [-0.66, 7.77, 27.07], [-5.58, 5.6, 27.66], [2.77, 2.79, 27.68], [-3.44, 6.27, 28.32], [0.62, 3.46, 28.31], [-2.18, 3.38, 7.42], [4.99, 6.18, 7.41], [-0.03, 8.31, 8.11], [2.85, 5.5, 8.11], [2.18, 7.72, 8.62], [0.63, 10.53, 8.62], [-2.18, 4.97, 10.19], [-0.62, 2.16, 10.18], [-0.01, 5.61, 10.83], [-2.79, 2.8, 10.83], [2.17, 6.25, 11.47], [0.64, 9.06, 11.46], [-2.18, 3.44, 13.01], [-0.63, 0.63, 13.01], [0.0, 8.43, 13.64], [2.81, 5.62, 13.64], [2.18, 7.8, 14.27], [-4.99, 4.99, 14.27], [-2.18, 4.99, 15.82], [-0.63, 2.18, 15.82], [0.0, 5.62, 16.45], [2.81, 8.43, 16.45], [2.18, 6.25, 17.08], [0.63, 9.06, 17.08], [-2.18, 3.44, 18.63], [-0.63, 0.63, 18.63], [0.0, 8.43, 19.26], [2.81, 5.62, 19.26], [2.18, 7.8, 19.88], [-4.99, 4.99, 19.88], [-2.18, 4.99, 21.44], [-0.63, 2.18, 21.44], [0.0, 5.62, 22.06], [2.81, 8.43, 22.06], [2.18, 6.25, 22.69], [0.63, 9.06, 22.69], [-2.18, 3.45, 24.24], [-0.63, 0.63, 24.24], [-0.0, 8.43, 24.87], [2.81, 5.61, 24.87], [2.18, 7.8, 25.48], [-4.99, 5.0, 25.5], [-2.16, 4.98, 27.11], [-0.64, 2.17, 27.11], [0.03, 5.6, 27.66], [2.78, 8.41, 27.64], [2.16, 6.28, 28.16], [0.65, 9.08, 28.18], [-3.98, 5.12, 40.59], [-1.96, 7.14, 40.59], [-0.17, 8.95, 40.09], [-1.57, 4.73, 39.82], [5.05, 5.73, 38.75], [3.04, 3.72, 38.75], [1.24, 1.92, 37.17], [-1.55, 7.55, 36.76], [-4.39, 4.71, 36.75], [1.24, 7.54, 36.31], [-2.58, 3.71, 34.69], [-0.55, 5.77, 34.7], [1.23, 7.58, 33.68], [-2.97, 6.12, 33.49], [0.81, 10.06, 32.63], [-1.22, 7.9, 32.55], [-3.0, 6.04, 30.76], [3.01, 3.31, 30.36], [-0.21, 0.42, 30.41], [0.15, 8.76, 30.38], [-1.17, 2.31, 40.59], [0.85, 4.33, 40.59], [2.64, 6.14, 40.09], [1.24, 1.92, 39.82], [2.24, 8.54, 38.75], [0.24, 6.53, 38.75], [-1.57, 4.73, 37.17], [1.26, 4.74, 36.76], [-1.58, 1.9, 36.75], [4.05, 4.73, 36.31], [0.19, 0.89, 34.72], [2.27, 2.93, 34.72], [4.0, 4.74, 33.7], [-0.13, 3.3, 33.5], [3.69, 7.18, 32.57], [1.54, 5.12, 32.63], [0.15, 3.18, 30.76], [-0.23, 6.03, 30.39], [-2.63, 3.25, 30.38], [2.65, 6.04, 30.37]], "relaxed_positions_A": [[-2.18, 8.99, 7.42], [-0.63, 6.18, 7.41], [-0.03, 2.7, 8.11], [-2.77, 5.5, 8.11], [-3.44, 7.72, 8.62], [0.63, 4.91, 8.62], [3.43, 4.97, 10.19], [-0.62, 7.77, 10.18], [5.61, 5.61, 10.83], [-2.79, 8.42, 10.83], [-3.45, 6.25, 11.47], [0.64, 3.44, 11.46], [3.44, 3.44, 13.01], [-0.63, 6.25, 13.01], [0.0, 2.81, 13.64], [-2.81, 5.62, 13.64], [2.18, 2.18, 14.27], [0.63, 4.99, 14.27], [3.44, 4.99, 15.82], [-0.63, 7.8, 15.82], [0.0, 0.0, 16.45], [2.81, 2.81, 16.45], [-3.44, 6.25, 17.08], [0.63, 3.44, 17.08], [3.44, 3.44, 18.63], [-0.63, 6.25, 18.63], [0.0, 2.81, 19.26], [-2.81, 5.62, 19.26], [2.18, 2.18, 19.88], [0.63, 4.99, 19.88], [3.44, 4.99, 21.44], [-0.63, 7.8, 21.44], [0.0, 0.0, 22.06], [2.81, 2.81, 22.06], [-3.44, 6.25, 22.69], [0.63, 3.44, 22.69], [3.44, 3.44, 24.24], [-0.63, 6.25, 24.24], [0.0, 2.81, 24.88], [-2.81, 5.62, 24.88], [2.18, 2.18, 25.5], [0.63, 4.99, 25.49], [3.47, 4.95, 27.06], [-0.66, 7.76, 27.06], [-5.58, 5.58, 27.66], [2.78, 2.77, 27.67], [-3.43, 6.25, 28.3], [0.61, 3.44, 28.29], [-2.18, 3.38, 7.42], [4.99, 6.18, 7.41], [-0.03, 8.31, 8.11], [2.85, 5.5, 8.11], [2.18, 7.72, 8.62], [0.63, 10.53, 8.62], [-2.18, 4.97, 10.19], [-0.62, 2.16, 10.18], [-0.01, 5.61, 10.83], [-2.79, 2.8, 10.83], [2.17, 6.25, 11.47], [0.64, 9.06, 11.46], [-2.18, 3.44, 13.01], [-0.63, 0.63, 13.01], [0.0, 8.43, 13.64], [2.81, 5.62, 13.64], [2.18, 7.8, 14.27], [-4.99, 4.99, 14.27], [-2.18, 4.99, 15.82], [-0.63, 2.18, 15.82], [0.0, 5.62, 16.45], [2.81, 8.43, 16.45], [2.18, 6.25, 17.08], [0.63, 9.06, 17.08], [-2.18, 3.44, 18.63], [-0.63, 0.63, 18.63], [0.0, 8.43, 19.26], [2.81, 5.62, 19.26], [2.18, 7.8, 19.88], [-4.99, 4.99, 19.88], [-2.18, 4.99, 21.44], [-0.63, 2.18, 21.44], [0.0, 5.62, 22.06], [2.81, 8.43, 22.06], [2.18, 6.25, 22.69], [0.63, 9.06, 22.69], [-2.17, 3.45, 24.24], [-0.63, 0.64, 24.24], [-0.0, 8.43, 24.86], [2.81, 5.62, 24.86], [2.18, 7.8, 25.49], [-4.99, 4.99, 25.49], [-2.16, 4.97, 27.09], [-0.64, 2.16, 27.09], [0.03, 5.59, 27.65], [2.78, 8.39, 27.65], [2.18, 6.25, 28.19], [0.64, 9.06, 28.2], [-4.0, 5.14, 40.59], [-1.98, 7.16, 40.59], [-0.19, 8.96, 40.09], [-1.59, 4.74, 39.82], [5.02, 5.74, 38.75], [3.02, 3.74, 38.75], [1.22, 1.93, 37.17], [-1.57, 7.56, 36.76], [-4.41, 4.73, 36.76], [1.22, 7.55, 36.31], [-2.55, 3.69, 34.68], [-0.54, 5.77, 34.7], [1.2, 7.62, 33.7], [-2.95, 6.08, 33.44], [0.76, 10.07, 32.69], [-1.23, 7.95, 32.64], [-2.97, 6.02, 30.72], [2.97, 3.25, 30.35], [-0.22, 0.4, 30.38], [0.1, 8.77, 30.42], [-1.19, 2.33, 40.59], [0.83, 4.35, 40.59], [2.62, 6.15, 40.09], [1.22, 1.93, 39.82], [2.22, 8.55, 38.75], [0.21, 6.55, 38.75], [-1.59, 4.74, 37.17], [1.24, 4.75, 36.76], [-1.6, 1.92, 36.76], [4.03, 4.74, 36.31], [0.21, 0.89, 34.7], [2.27, 2.89, 34.7], [3.96, 4.76, 33.73], [-0.11, 3.28, 33.42], [3.64, 7.17, 32.66], [1.54, 5.17, 32.73], [0.13, 3.18, 30.71], [-0.21, 6.04, 30.36], [-2.61, 3.22, 30.39], [2.67, 6.0, 30.42]], "largest_force_eV_per_A": 0.05}, "notes_on_the_results": {"warnings": ["Alone, the slab of Pd₃Te₂ has rearranged, moving an atom of Pd by 2.2 Å. Its bare levels are that slab's, and the work is measured against it.", "The joined cell is the search's own, and wasn't started again from the lower bare film, so it may not be the lowest. A lower one would have a higher work, and could have another line-up and dipole.", "The comparison with measurements had each search's own bare slabs and joined cell, so it doesn't test a work that is found this way."]}, "run_times": ["structure search with the learned potential PET-MAD and D3 (136 atoms): 323 s on 16 vCPUs (AMD EPYC).", "r²SCAN+rVV10 potentials and edges of a bulk crystal in our DFT code (12 atoms): 5 s on 16 vCPUs (AMD EPYC).", "HSE06 band edges of a bulk crystal in our DFT code (12 atoms): 9 s on 16 vCPUs (AMD EPYC).", "r²SCAN+rVV10 relaxation of a slab in our DFT code, 8 runs (40 to 136 atoms): 26 to 1,390 s each on 16 vCPUs (AMD EPYC, Intel Xeon).", "r²SCAN+rVV10 single point of a slab in our DFT code, 7 runs (40 to 136 atoms): 25 to 477 s each on 16 vCPUs (AMD EPYC, Intel Xeon).", "r²SCAN+rVV10 relaxation of the film that starts from the table's slab in our DFT code (40 atoms): 143 s on 16 vCPUs (Intel Xeon).", "r²SCAN+rVV10 single point of the film that starts from the table's slab in our DFT code (40 atoms): 53 s on 16 vCPUs (Intel Xeon).", "HSE06 band edges of RuS₂, at listed points and over the zone, in our DFT code (12 atoms): 17 s on 16 vCPUs (Intel Xeon)."]}